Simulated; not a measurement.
{"material": "P4/nmm BaHCl(001) on Ia-3 In₂O₃(100)", "family": "junctions of semiconductors and insulators", "design": {"substrate": "In2O3", "film": "BaHCl", "fit": 1}, "method": "One abrupt interface between two stoichiometric slabs in vacuum, at 0 K, with the film strained to the substrate. Indices are on the axes of each space group's standard setting. Each crystal was relaxed beforehand in r²SCAN+rVV10 in VASP. The learned potential PET-MAD ranked its faces and endings, and with D3 chose the arrangement, and but for magnetic metals and some other magnets set the film's thinning and inner displacements and each slab's far face, which DFT holds as they are. r²SCAN+rVV10 in our DFT code (PAW, 480 eV, dipole correction) relaxed up to 6 Å on each side of the interface, and the same atoms of each slab alone, for up to three pairs of endings. The values are those of the pair with the highest work of separation less the cost of its two cuts, which is the potential's less what the bare slabs gain in DFT. Band edges are those of the unstrained bulk crystals in HSE06, plus any spin–orbit shift from r²SCAN in VASP, lined up by the atoms' potentials in each slab's middle, and followed to the interface along any field there.", "check_against_measurements": {"summary": "The valence offsets were compared with published measurements on 103 pairs, whatever face was measured, and the conduction offsets on 40, many of them derived from measured gaps. They were 0.91 and 0.93 eV off (root mean square). Half of the valence offsets were within 0.38 eV, but 19 missed by over 1 eV, and the worst by 3.9 eV. Sorted afterwards, those with a face that is said to be made neutral by a partly filled plane, or with a warning of a field, did no better than predicting no change, and those with a gap of over 6 eV were about 1.2 eV off. The work and the dipole are unchecked. About a fifth of the library was added after this comparison: most of its magnets, ordered alloys and semimetals, every crystal of over 24 atoms, and those with Pr, Nd or a noble gas.", "properties": {"valence offset": {"bar": "missed, with a mean error in a change of 0.92 eV, against a bar of 0.35 and 1.76 for predicting no change", "least_change_taken_as_resolved": "0.95 eV"}, "conduction offset": {"bar": "missed, with a mean error in a change of 0.70 eV, against a bar of 0.35 and 1.42 for predicting no change", "least_change_taken_as_resolved": "0.95 eV"}}}, "warnings": ["Only those faces of In₂O₃ that have small cells were tried, so it may have one of lower energy.", "Nothing tests how far the two crystals would react in time, or whether this interface could be grown. Other faces, endings or oxygen contents can give very different values."], "caution": "Some of these results are doubtful; see the notes after them.", "substrate": {"formula": "In2O3", "space_group": "Ia-3", "lattice_lengths_A": [10.15, 10.15, 10.15], "face": "(100)", "cells_in_the_ending": 1, "outer_planes_before_relaxing": "O₂, In₂ at 1.2 Å, In₂ at 1.5 Å, O₆ at 2.3 Å (the cut goes through a plane of O₈, and leaves it partly filled, with O₂)", "on_the_relaxed_bare_face": "each element's outermost atom lies at a depth of 0.0 Å for O and 1.2 Å for In", "hse06_gap_eV": 2.6, "r2scan_rvv10_gap_without_spin_orbit_coupling_eV": 1.61, "spin_orbit_coupling_included": true, "bare_ionisation_energy_eV": 8.43, "bare_electron_affinity_eV": 5.82}, "film": {"formula": "BaHCl", "space_group": "P4/nmm", "lattice_lengths_A": [4.369, 4.369, 7.188], "face": "(001)", "cells_in_the_ending": 1, "outer_planes_before_relaxing": "Cl, Ba at 1.0 Å, H₂ at 2.5 Å", "on_the_relaxed_bare_face": "each element's outermost atom lies at a depth of 0.0 Å for Cl, 0.9 Å for Ba and 2.3 Å for H", "note": "The lattice lengths are the unstrained crystal's, and the bare levels the strained film's.", "hse06_gap_eV": 4.43, "r2scan_rvv10_gap_without_spin_orbit_coupling_eV": 3.65, "spin_orbit_coupling_included": true, "bare_ionisation_energy_eV": 6.28, "bare_electron_affinity_eV": 1.85}, "fit": "5 cells of BaHCl(001) on 1 of In₂O₃(100), with [2-10] along [001], in 103.0 Å² and 250 atoms; the film is strained by +3.9% and +3.9% in the plane and −4.2% along its normal", "values": {"valence_offset_eV": 1.33, "conduction_offset_eV": 3.16, "work_of_separation_J_per_m2": 0.72, "shortest_distance_across_A": 2.45, "interface_dipole_eV": -0.82, "alignment": "staggered (type II), with the lower conduction edge in In₂O₃ and the higher valence edge in BaHCl"}, "standard_errors": {}, "definitions": {"valence_offset_eV": "The film's valence edge less the substrate's.", "conduction_offset_eV": "The film's conduction edge less the substrate's.", "work_of_separation_J_per_m2": "The energy to part the interface into two relaxed slabs, with the film still strained.", "shortest_distance_across_A": "The shortest distance between an atom of the substrate and one of the film.", "interface_dipole_eV": "How far joining raises the film's levels against the substrate's, from where a common vacuum level puts them."}, "search": ["the learned potential PET-MAD, with D3's dispersion, relaxed 32 placings of 2 pairs of endings, and has a work of separation of 0.89 J/m² for this one", "In₂O₃ ends, before relaxing and in one cell of its face, in O₂, In₂ at 1.2 Å, In₂ at 1.5 Å, O₆ at 2.3 Å (the cut goes through a plane of O₈, and leaves it partly filled, with O₂)", "BaHCl ends, before relaxing and in one cell of its face, in Cl, Ba at 1.0 Å, H₂ at 2.5 Å"], "other_endings": [], "bonding": "shortest distance across 2.45 Å (Ba–O, the film's atom first); contacts within 1.17 times their covalent radii and 0.7 Å of both atoms' shortest: Ba–O 1.9 per nm² at 2.45–2.51 Å, Cl–In 1.9 per nm² at 2.49–2.68 Å", "structure": {"cell_A": [[10.15, 0.0, 0.0], [0.0, 10.15, 0.0], [0.0, 0.0, 56.0]], "symbols": "O O In In In In O O O O O O O O O O In In In In In In In In O O O O O O O O O O O O In In In In In In In In O O O O O O O O O O O O In In In In In In In In O O O O O O O O O O O O In In In In In In In In O O O O O O O O O O O O In In In In In In In In O O O O O O O O O O O O In In In In In In In In O O O O O O O O O O O O In In In In In In In In O O O O O O O O O O In In In In O O Cl Ba H H Ba Cl Cl Ba H H Ba Cl Cl Ba H H Ba Cl Cl Ba H H Ba Cl Cl Ba H H Ba Cl Cl Ba H H Ba Cl Cl Ba H H Ba Cl Cl Ba H H Ba Cl Cl Ba H H Ba Cl Cl Ba H H Ba Cl Cl Ba H H Ba Cl Cl Ba H H Ba Cl Cl Ba H H Ba Cl Cl Ba H H Ba Cl Cl Ba H H Ba Cl", "substrate_atoms": 160, "positions_from_the_learned_potential_A": [[8.84, 6.26, 6.94], [6.41, 3.89, 6.94], [5.58, 2.58, 8.15], [9.66, 7.57, 8.15], [2.54, 10.15, 8.7], [7.62, 5.08, 8.17], [1.37, 8.39, 8.84], [8.96, 3.63, 9.18], [6.27, 6.53, 9.18], [3.72, 1.76, 8.84], [8.68, 9.07, 9.2], [6.56, 1.08, 9.21], [6.18, 3.77, 9.79], [1.16, 1.14, 9.69], [9.04, 6.38, 9.79], [3.92, 9.01, 9.69], [7.53, 7.68, 10.45], [7.7, 2.47, 10.45], [2.54, 2.45, 10.6], [2.54, 7.7, 10.61], [5.19, 0.32, 10.55], [9.93, 4.76, 10.64], [10.04, 9.84, 10.55], [5.3, 5.39, 10.63], [9.04, 1.22, 11.55], [3.9, 3.89, 11.47], [6.19, 8.94, 11.55], [1.18, 6.27, 11.47], [3.56, 1.08, 11.86], [1.52, 9.07, 11.86], [6.69, 6.25, 11.99], [8.54, 3.91, 11.99], [3.91, 6.62, 11.81], [6.31, 1.55, 12.01], [8.92, 8.61, 12.01], [1.17, 3.53, 11.81], [2.54, 5.07, 12.72], [7.61, 0.0, 12.77], [9.8, 2.53, 13.09], [0.31, 7.62, 13.07], [5.43, 7.62, 13.09], [4.77, 2.53, 13.07], [7.61, 5.08, 13.46], [2.54, 0.0, 13.43], [6.28, 3.51, 14.19], [3.87, 8.58, 14.19], [1.2, 1.57, 14.19], [8.95, 6.64, 14.19], [6.64, 9.04, 14.28], [8.58, 1.11, 14.28], [3.51, 3.96, 14.28], [1.57, 6.19, 14.28], [1.11, 8.95, 14.65], [6.19, 6.28, 14.65], [3.96, 1.2, 14.65], [9.04, 3.87, 14.65], [2.54, 2.54, 15.62], [2.54, 7.61, 15.62], [7.61, 7.61, 15.62], [7.61, 2.54, 15.62], [0.0, 5.42, 15.62], [5.08, 9.81, 15.62], [5.08, 4.73, 15.62], [0.0, 0.34, 15.62], [3.96, 6.28, 16.59], [9.04, 8.95, 16.59], [1.11, 3.87, 16.59], [6.19, 1.2, 16.59], [8.58, 6.19, 16.96], [6.64, 3.96, 16.96], [1.57, 1.11, 16.96], [3.51, 9.04, 16.96], [8.95, 1.57, 17.05], [1.2, 6.64, 17.05], [3.87, 3.51, 17.05], [6.28, 8.58, 17.05], [7.61, 0.0, 17.82], [2.54, 5.08, 17.82], [4.73, 7.61, 18.16], [5.42, 2.54, 18.16], [0.34, 2.54, 18.16], [9.81, 7.61, 18.16], [2.54, 0.0, 18.5], [7.61, 5.08, 18.5], [1.2, 8.58, 19.27], [8.95, 3.51, 19.27], [6.28, 6.64, 19.27], [3.87, 1.57, 19.27], [1.57, 3.96, 19.36], [3.51, 6.19, 19.36], [8.58, 9.04, 19.36], [6.64, 1.11, 19.36], [6.19, 3.87, 19.72], [1.11, 1.2, 19.72], [9.04, 6.28, 19.72], [3.96, 8.95, 19.72], [7.61, 7.61, 20.69], [7.61, 2.54, 20.69], [2.54, 2.54, 20.69], [2.54, 7.61, 20.69], [5.08, 0.34, 20.69], [0.0, 4.73, 20.69], [0.0, 9.81, 20.69], [5.08, 5.42, 20.69], [9.04, 1.2, 21.66], [3.96, 3.87, 21.66], [6.19, 8.95, 21.66], [1.11, 6.28, 21.66], [3.51, 1.11, 22.03], [1.57, 9.04, 22.03], [6.64, 6.19, 22.03], [8.58, 3.96, 22.03], [3.87, 6.64, 22.12], [6.28, 1.57, 22.12], [8.95, 8.58, 22.12], [1.2, 3.51, 22.12], [2.53, 5.08, 22.84], [7.61, 10.14, 22.86], [9.84, 2.53, 23.23], [0.36, 7.63, 23.2], [5.38, 7.62, 23.23], [4.72, 2.53, 23.2], [7.61, 5.06, 23.59], [2.54, 10.15, 23.54], [6.23, 3.5, 24.52], [3.85, 8.6, 24.34], [1.24, 1.55, 24.32], [8.97, 6.63, 24.48], [6.58, 9.07, 24.46], [8.62, 1.07, 24.41], [3.46, 3.9, 24.33], [1.62, 6.26, 24.33], [1.11, 8.95, 24.76], [6.24, 6.25, 24.85], [4.01, 1.21, 24.77], [8.97, 3.88, 24.86], [2.66, 2.44, 25.83], [2.45, 7.7, 25.85], [7.63, 7.71, 25.7], [7.56, 2.36, 25.68], [0.19, 5.4, 25.62], [4.99, 9.84, 25.79], [4.86, 4.76, 25.66], [0.09, 0.33, 25.75], [3.93, 6.34, 26.55], [9.0, 9.03, 26.61], [1.19, 3.84, 26.48], [6.26, 1.04, 26.81], [1.5, 1.09, 27.13], [3.63, 9.04, 27.17], [8.83, 1.76, 27.27], [1.14, 6.56, 27.1], [3.9, 3.61, 27.14], [6.58, 8.2, 27.53], [7.69, 10.07, 27.79], [2.48, 5.08, 27.94], [4.69, 7.54, 28.13], [0.4, 2.61, 27.99], [1.07, 4.0, 29.27], [3.73, 6.16, 29.3], [4.15, 5.7, 49.06], [7.2, 4.69, 48.11], [6.18, 6.71, 46.72], [5.16, 3.67, 46.72], [4.15, 5.7, 45.34], [7.2, 4.68, 44.41], [4.15, 5.7, 42.21], [7.2, 4.68, 41.27], [6.18, 6.71, 39.87], [5.17, 3.67, 39.87], [4.15, 5.7, 38.46], [7.2, 4.68, 37.53], [4.15, 5.7, 35.32], [7.21, 4.66, 34.31], [6.19, 6.74, 33.01], [5.23, 3.59, 33.05], [4.13, 5.65, 31.6], [7.23, 4.67, 30.72], [6.18, 1.64, 49.06], [9.23, 0.63, 48.11], [8.21, 2.65, 46.72], [7.19, 9.76, 46.72], [6.18, 1.64, 45.34], [9.23, 0.62, 44.41], [6.18, 1.64, 42.21], [9.23, 0.62, 41.27], [8.21, 2.65, 39.87], [7.2, 9.76, 39.87], [6.18, 1.64, 38.46], [9.23, 0.62, 37.53], [6.18, 1.64, 35.32], [9.23, 0.64, 34.36], [8.22, 2.56, 32.91], [7.21, 9.77, 32.95], [6.17, 1.68, 31.5], [8.73, 0.27, 30.09], [0.09, 3.67, 49.06], [3.14, 2.66, 48.11], [2.12, 4.68, 46.72], [1.1, 1.64, 46.72], [0.09, 3.67, 45.34], [3.14, 2.65, 44.41], [0.09, 3.67, 42.21], [3.14, 2.65, 41.27], [2.12, 4.68, 39.87], [1.11, 1.64, 39.87], [0.09, 3.67, 38.46], [3.14, 2.65, 37.53], [0.09, 3.67, 35.32], [3.13, 2.61, 34.25], [2.11, 4.7, 33.06], [1.04, 1.54, 32.83], [0.17, 3.84, 31.54], [3.3, 2.52, 30.9], [2.12, 9.76, 49.06], [5.17, 8.75, 48.11], [4.15, 0.62, 46.72], [3.13, 7.73, 46.72], [2.12, 9.76, 45.34], [5.17, 8.74, 44.41], [2.12, 9.76, 42.21], [5.17, 8.74, 41.27], [4.15, 0.62, 39.87], [3.14, 7.73, 39.87], [2.12, 9.76, 38.46], [5.17, 8.74, 37.53], [2.12, 9.76, 35.32], [5.18, 8.74, 34.36], [4.18, 0.53, 32.97], [3.17, 7.83, 32.95], [2.2, 9.72, 31.35], [5.26, 8.87, 30.54], [8.21, 7.73, 49.06], [1.11, 6.72, 48.11], [0.09, 8.74, 46.72], [9.22, 5.7, 46.72], [8.21, 7.73, 45.34], [1.11, 6.71, 44.41], [8.21, 7.73, 42.21], [1.11, 6.71, 41.27], [0.09, 8.74, 39.87], [9.23, 5.7, 39.87], [8.21, 7.73, 38.46], [1.11, 6.71, 37.53], [8.21, 7.73, 35.32], [1.11, 6.79, 34.27], [0.03, 8.88, 32.92], [9.19, 5.76, 33.07], [8.16, 7.65, 31.57], [0.94, 6.89, 30.93]], "relaxed_positions_A": [[8.84, 6.26, 6.94], [6.41, 3.89, 6.94], [5.58, 2.58, 8.15], [9.66, 7.57, 8.15], [2.54, 10.15, 8.7], [7.62, 5.08, 8.17], [1.37, 8.39, 8.84], [8.96, 3.63, 9.18], [6.27, 6.53, 9.18], [3.72, 1.76, 8.84], [8.68, 9.07, 9.2], [6.56, 1.08, 9.21], [6.18, 3.77, 9.79], [1.16, 1.14, 9.69], [9.04, 6.38, 9.79], [3.92, 9.01, 9.69], [7.53, 7.68, 10.45], [7.7, 2.47, 10.45], [2.54, 2.45, 10.6], [2.54, 7.7, 10.61], [5.19, 0.32, 10.55], [9.93, 4.76, 10.64], [10.04, 9.84, 10.55], [5.3, 5.39, 10.63], [9.04, 1.22, 11.55], [3.9, 3.89, 11.47], [6.19, 8.94, 11.55], [1.18, 6.27, 11.47], [3.56, 1.08, 11.86], [1.52, 9.07, 11.86], [6.69, 6.25, 11.99], [8.54, 3.91, 11.99], [3.91, 6.62, 11.81], [6.31, 1.55, 12.01], [8.92, 8.61, 12.01], [1.17, 3.53, 11.81], [2.54, 5.07, 12.72], [7.61, 0.0, 12.77], [9.8, 2.53, 13.09], [0.31, 7.62, 13.07], [5.43, 7.62, 13.09], [4.77, 2.53, 13.07], [7.61, 5.08, 13.46], [2.54, 0.0, 13.43], [6.28, 3.51, 14.19], [3.87, 8.58, 14.19], [1.2, 1.57, 14.19], [8.95, 6.64, 14.19], [6.64, 9.04, 14.28], [8.58, 1.11, 14.28], [3.51, 3.96, 14.28], [1.57, 6.19, 14.28], [1.11, 8.95, 14.65], [6.19, 6.28, 14.65], [3.96, 1.2, 14.65], [9.04, 3.87, 14.65], [2.54, 2.54, 15.62], [2.54, 7.61, 15.62], [7.61, 7.61, 15.62], [7.61, 2.54, 15.62], [0.0, 5.42, 15.62], [5.08, 9.81, 15.62], [5.08, 4.73, 15.62], [0.0, 0.34, 15.62], [3.96, 6.28, 16.59], [9.04, 8.95, 16.59], [1.11, 3.87, 16.59], [6.19, 1.2, 16.59], [8.58, 6.19, 16.96], [6.64, 3.96, 16.96], [1.57, 1.11, 16.96], [3.51, 9.04, 16.96], [8.95, 1.57, 17.05], [1.2, 6.64, 17.05], [3.87, 3.51, 17.05], [6.28, 8.58, 17.05], [7.61, 0.0, 17.82], [2.54, 5.08, 17.82], [4.73, 7.61, 18.16], [5.42, 2.54, 18.16], [0.34, 2.54, 18.16], [9.81, 7.61, 18.16], [2.54, 0.0, 18.5], [7.61, 5.08, 18.5], [1.2, 8.58, 19.27], [8.95, 3.51, 19.27], [6.28, 6.64, 19.27], [3.87, 1.57, 19.27], [1.57, 3.96, 19.36], [3.51, 6.19, 19.36], [8.58, 9.04, 19.36], [6.64, 1.11, 19.36], [6.19, 3.87, 19.72], [1.11, 1.2, 19.72], [9.04, 6.28, 19.72], [3.96, 8.95, 19.72], [7.61, 7.61, 20.69], [7.61, 2.54, 20.69], [2.54, 2.54, 20.69], [2.54, 7.61, 20.69], [5.08, 0.34, 20.69], [0.0, 4.73, 20.69], [0.0, 9.81, 20.69], [5.08, 5.42, 20.69], [9.04, 1.2, 21.66], [3.96, 3.87, 21.66], [6.19, 8.95, 21.66], [1.11, 6.28, 21.66], [3.51, 1.11, 22.03], [1.57, 9.04, 22.03], [6.64, 6.19, 22.03], [8.58, 3.96, 22.03], [3.87, 6.64, 22.12], [6.28, 1.57, 22.12], [8.95, 8.58, 22.12], [1.2, 3.51, 22.12], [2.54, 5.07, 22.86], [7.61, 10.14, 22.87], [9.85, 2.53, 23.24], [0.36, 7.63, 23.22], [5.38, 7.62, 23.25], [4.72, 2.52, 23.22], [7.61, 5.07, 23.6], [2.55, 10.14, 23.56], [6.23, 3.51, 24.5], [3.84, 8.59, 24.34], [1.24, 1.55, 24.32], [8.97, 6.63, 24.47], [6.58, 9.06, 24.42], [8.63, 1.08, 24.39], [3.47, 3.9, 24.33], [1.61, 6.25, 24.33], [1.09, 8.95, 24.76], [6.24, 6.25, 24.85], [4.01, 1.18, 24.77], [8.97, 3.88, 24.84], [2.67, 2.43, 25.86], [2.43, 7.7, 25.87], [7.62, 7.73, 25.69], [7.57, 2.37, 25.67], [0.19, 5.39, 25.64], [5.0, 9.79, 25.83], [4.86, 4.77, 25.69], [0.08, 0.34, 25.78], [3.92, 6.36, 26.56], [8.96, 9.04, 26.62], [1.19, 3.82, 26.49], [6.29, 1.05, 26.71], [1.51, 1.09, 27.13], [3.56, 9.04, 27.15], [8.86, 1.75, 27.23], [1.12, 6.55, 27.11], [3.9, 3.61, 27.14], [6.42, 8.34, 27.36], [7.66, 10.11, 27.8], [2.47, 5.08, 28.01], [4.62, 7.58, 28.19], [0.41, 2.6, 28.02], [1.03, 4.01, 29.28], [3.75, 6.13, 29.31], [4.16, 5.72, 49.11], [7.21, 4.71, 48.16], [6.19, 6.74, 46.77], [5.18, 3.69, 46.77], [4.17, 5.73, 45.39], [7.21, 4.71, 44.46], [4.16, 5.72, 42.26], [7.21, 4.71, 41.32], [6.19, 6.74, 39.92], [5.18, 3.69, 39.92], [4.16, 5.72, 38.51], [7.21, 4.71, 37.58], [4.16, 5.72, 35.37], [7.22, 4.69, 34.43], [6.2, 6.76, 33.05], [5.22, 3.64, 33.13], [4.15, 5.66, 31.68], [7.25, 4.71, 30.68], [6.19, 1.66, 49.11], [9.24, 0.65, 48.16], [8.22, 2.68, 46.77], [7.21, 9.78, 46.77], [6.2, 1.67, 45.39], [9.24, 0.65, 44.46], [6.2, 1.66, 42.26], [9.24, 0.65, 41.32], [8.22, 2.68, 39.92], [7.21, 9.78, 39.92], [6.19, 1.66, 38.51], [9.24, 0.65, 37.58], [6.2, 1.66, 35.37], [9.22, 0.67, 34.47], [8.25, 2.6, 32.96], [7.21, 9.78, 32.97], [6.14, 1.72, 31.67], [8.65, 0.31, 30.05], [0.1, 3.69, 49.11], [3.15, 2.68, 48.16], [2.13, 4.71, 46.77], [1.12, 1.66, 46.77], [0.11, 3.7, 45.39], [3.15, 2.68, 44.46], [0.1, 3.69, 42.26], [3.15, 2.68, 41.32], [2.13, 4.71, 39.92], [1.12, 1.66, 39.92], [0.1, 3.69, 38.51], [3.15, 2.68, 37.58], [0.1, 3.69, 35.37], [3.13, 2.64, 34.37], [2.13, 4.72, 33.12], [1.01, 1.57, 32.9], [0.18, 3.87, 31.63], [3.27, 2.53, 30.92], [2.13, 9.78, 49.11], [5.18, 8.77, 48.16], [4.16, 0.65, 46.77], [3.15, 7.75, 46.77], [2.14, 9.79, 45.39], [5.18, 8.77, 44.46], [2.13, 9.78, 42.26], [5.18, 8.77, 41.32], [4.16, 0.65, 39.92], [3.15, 7.75, 39.92], [2.13, 9.78, 38.51], [5.18, 8.77, 37.58], [2.13, 9.78, 35.37], [5.21, 8.75, 34.48], [4.2, 0.53, 33.05], [3.22, 7.84, 33.02], [2.2, 9.75, 31.58], [5.29, 8.88, 30.43], [8.22, 7.75, 49.11], [1.12, 6.74, 48.16], [0.1, 8.77, 46.77], [9.24, 5.72, 46.77], [8.23, 7.76, 45.39], [1.12, 6.74, 44.46], [8.23, 7.75, 42.26], [1.12, 6.74, 41.32], [0.1, 8.77, 39.92], [9.24, 5.72, 39.92], [8.22, 7.75, 38.51], [1.12, 6.74, 37.58], [8.23, 7.75, 35.37], [1.13, 6.8, 34.39], [0.03, 8.93, 32.97], [9.21, 5.76, 33.13], [8.21, 7.66, 31.68], [1.0, 6.9, 30.95]], "largest_force_eV_per_A": 0.057}, "notes_on_the_results": {"warnings": ["In₂O₃'s bare levels, and so the dipole, are those of its partly filled plane, and may be far from a real surface's. So may the line-up, where the crystals hardly bond."]}, "run_times": ["structure search with the learned potential PET-MAD and D3 (250 atoms): 1,055 s on 16 vCPUs (AMD EPYC).", "r²SCAN+rVV10 potentials and edges of a bulk crystal in our DFT code, 2 runs (6 to 40 atoms): 5 to 42 s each on 16 vCPUs (AMD EPYC, Intel Xeon).", "HSE06 band edges of a bulk crystal in our DFT code (40 atoms): 15 s on 60 vCPUs (AMD EPYC).", "HSE06 band edges of a bulk crystal in our DFT code (6 atoms): 6 s on 16 vCPUs (AMD EPYC).", "r²SCAN+rVV10 relaxation of a slab in our DFT code, 3 runs (90 to 250 atoms): 39 to 969 s each on 16 vCPUs (AMD EPYC, Intel Xeon).", "r²SCAN+rVV10 single point of a slab in our DFT code, 3 runs (90 to 250 atoms): 65 to 367 s each on 16 vCPUs (AMD EPYC, Intel Xeon)."]}